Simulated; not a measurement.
{"step": "cyclo[C(CH2CH3)CH2CH2CH2CH2CH]* → cyclo[C(CH2CH3)CH2CH2CH2CHCH]* + H*", "face": "Mo(321)", "method": "r²SCAN+rVV10 single points in two plane-wave PAW programs, our DFT code and VASP 6.6.1 (at 600 eV, mostly on its GW or hard potentials, with real-space projectors and from a rough start in RPBE), on a saddle and the minima on its two sides, as rev-vdW-DF2 made them from a learned potential's path. They share the slab of 66 atoms, the k-mesh and the smearing. Both values are without spin, so that they can be compared. rev-vdW-DF2 found no moment at the saddle, though r²SCAN may have a lower, magnetic state. The minima needn't be the lowest states of the reactants and products, and a star marks what is adsorbed. This tests the programs, and says nothing of the functional's own error.", "bonded": {"before": "C to 1 Mo (×2); C to 2 Mo; H to 1 Mo", "top": "C to 1 Mo (×2); C to 2 Mo; H to 1 Mo", "after": "C to 1 Mo (×3); H to 1 Mo; C to 2 Mo; H to 3 Mo"}, "top_above_the_minimum_before_it_eV": {"our DFT code": 0.204, "VASP": 0.203, "difference": "0.001 eV, 0.5% of their mean size"}, "top_above_the_minimum_after_it_eV": {"our DFT code": 0.654, "VASP": 0.653, "difference": "0.001 eV, 0.2% of their mean size"}, "run_times": ["r²SCAN+rVV10 single point on a slab in our DFT code, with a search for lower electronic states, 3 runs (88 atoms): 181 to 456 s each on 16 vCPUs (AMD EPYC, Intel Xeon)."]}